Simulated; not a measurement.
{"material": "Fm-3m Ni(100) on P2/c YTaO₄(11-1)", "family": "metals on semiconductors and insulators", "design": {"substrate": "YTaO4", "film": "Ni", "fit": 1}, "method": "One abrupt interface between two stoichiometric slabs in vacuum, at 0 K, with the film strained to the substrate. Indices are on the axes of each space group's standard setting. Each crystal was relaxed beforehand in r²SCAN+rVV10 in VASP. The learned potential PET-MAD ranked its faces and endings, and with D3 chose the arrangement, and but for magnetic metals and some other magnets set the film's thinning and inner displacements and each slab's far face, which DFT holds as they are. r²SCAN+rVV10 in our DFT code (PAW, 480 eV, dipole correction) relaxed up to 6 Å on each side of the interface, and the same atoms of each slab alone, for up to three pairs of endings. The values are those of the pair with the highest work of separation less the cost of its two cuts, which is the potential's less what the bare slabs gain in DFT. Band edges are those of the unstrained bulk crystals in HSE06, plus any spin–orbit shift from r²SCAN in VASP, lined up by the atoms' potentials in each slab's middle, and followed to the interface along any field there.", "check_against_measurements": {"summary": "The barriers were compared with published measurements on 249 pairs, whatever face was measured and with a pair's two barriers related by its measured gap, and were 0.45 eV off for electrons and 0.53 for holes (root mean square), with the largest misses on wide gaps. Their differences between two substrates under one metal beat predicting none, though for electrons only narrowly without the gaps of over 5 eV, but those between two metals on one substrate didn't: they were 0.44 eV off against 0.38, though 70% of those measured at 0.2 eV or more had the right sign. The works were compared with those of 62 pairs, mostly from liquid drops on ceramics or glass and then raised by 28% (the median by which the solid metals' calculated surface energies exceed their liquids' measured surface tensions), and were 0.76 J/m² too high on average, most of all on nitrides, SiC and diamond, and their differences were worse than predicting none (1.04 against 0.54 J/m²). The dipole is unchecked. Where two metals' barriers were calculated to differ by 0.65 eV or more, the measured difference was typically a third of that, so a ranking of metals is the calculation's, and may not hold in real contacts. The 25 electron barriers that were calculated at 0.6 eV or less, with 1.5 eV or more for holes, were 0.5 eV too low on average. About a fifth of the library was added after this comparison: most of its magnets, ordered alloys and semimetals, every crystal of over 24 atoms, and those with Pr, Nd or a noble gas. Eleven electron barriers with those metals, seven of them Cr's, were then 0.77 eV off, or 0.43 without Cr on BN, which was 2.2 eV too low. Three more were stopped unfinished.", "properties": {"electron barrier": {"bar": "missed, with an error in a change of substrate of 0.63 eV, against a bar of 0.40 and 1.31 for predicting no change", "least_change_taken_as_resolved": "0.65 eV"}, "hole barrier": {"bar": "missed, with an error in a change of substrate of 0.80 eV, against a bar of 0.40 and 1.71 for predicting no change", "least_change_taken_as_resolved": "0.8 eV"}}, "failed": {"a barrier's change between two metals on one substrate": "an error of 0.44 eV, against a bar of 0.40 and 0.38 for predicting no change", "work of separation": "an error in a change of 1.04 J/m², against a bar of 0.45 and 0.54 for predicting no change"}}, "known_limit": "Against measurements of liquid metals on crystals with a gap, this method's works of separation did worse than predicting no change. They are those of ideal, clean faces, and can be many times the measured ones, above all on diamond, SiC and nitrides.", "warnings": ["Nothing tests how far the two crystals would react in time, or whether this interface could be grown. Other faces, endings or oxygen contents can give very different values."], "substrate": {"formula": "YTaO4", "space_group": "P2/c", "lattice_lengths_A": [5.108, 5.432, 5.293], "face": "(11-1)", "cells_in_the_ending": 1, "outer_planes_before_relaxing": "O₃, Y₂TaO at 1.0 Å, TaO at 1.3 Å, O₃ at 2.0 Å", "on_the_relaxed_bare_face": "each element's outermost atom lies at a depth of 0.0 Å for O, 1.1 Å for Ta and 1.1 Å for Y", "hse06_gap_eV": 5.63, "r2scan_rvv10_gap_without_spin_orbit_coupling_eV": 4.56, "spin_orbit_coupling_included": true, "bare_ionisation_energy_eV": 8.23, "bare_electron_affinity_eV": 2.6}, "film": {"formula": "Ni", "space_group": "Fm-3m", "lattice_lengths_A": [3.469, 3.469, 3.469], "face": "(100)", "cells_in_the_ending": 1, "outer_planes_before_relaxing": "Ni, Ni at 1.7 Å", "note": "The lattice lengths are the unstrained crystal's, and the bare levels the strained film's.", "bare_work_function_eV": 5.13}, "fit": "8 cells of Ni(100) on 1 of YTaO₄(11-1), with [010] along [101], in 46.2 Å² and 128 atoms; the film is strained by +0.1% and −4.0% in the plane and +2.2% along its normal", "values": {"electron_barrier_eV": 1.7, "hole_barrier_eV": 3.93, "work_of_separation_J_per_m2": 1.41, "shortest_distance_across_A": 1.93, "interface_dipole_eV": 0.82}, "standard_errors": {}, "definitions": {"electron_barrier_eV": "The substrate's conduction edge less the Fermi level.", "hole_barrier_eV": "The Fermi level less the substrate's valence edge.", "work_of_separation_J_per_m2": "The energy to part the interface into two relaxed slabs, with the film still strained.", "shortest_distance_across_A": "The shortest distance between an atom of the substrate and one of the film.", "interface_dipole_eV": "How far joining raises the film's levels against the substrate's, from where a common vacuum level puts them."}, "search": ["the learned potential PET-MAD, with D3's dispersion, relaxed 32 placings, and has a work of separation of 1.49 J/m² for this one", "YTaO₄ ends, before relaxing and in one cell of its face, in O₃, Y₂TaO at 1.0 Å, TaO at 1.3 Å, O₃ at 2.0 Å", "in the search, ferromagnetic Ni kept its bulk's structure throughout"], "other_endings": [], "bonding": "shortest distance across 1.93 Å (Ni–O, the film's atom first); contacts within 1.17 times their covalent radii and 0.7 Å of both atoms' shortest: Ni–O 10.8 per nm² at 1.93–2.19 Å, Ni–Ta 4.3 per nm² at 2.50–3.05 Å, Ni–Y 6.5 per nm² at 3.03–3.54 Å", "structure": {"cell_A": [[6.925, 0.0, 0.0], [3.324, 6.674, 0.0], [0.0, 0.0, 44.8]], "symbols": "O O O O Ta Y Y Ta O O O O O O O O Ta Y Y Ta O O O O O O O O Ta Y Y Ta O O O O O O O O Ta Y Y Ta O O O O O O O O Ta Y Y Ta O O O O O O O O Ta Y Y Ta O O O O Ni Ni Ni Ni Ni Ni Ni Ni Ni Ni Ni Ni Ni Ni Ni Ni Ni Ni Ni Ni Ni Ni Ni Ni Ni Ni Ni Ni Ni Ni Ni Ni Ni Ni Ni Ni Ni Ni Ni Ni Ni Ni Ni Ni Ni Ni Ni Ni Ni Ni Ni Ni Ni Ni Ni Ni", "substrate_atoms": 72, "positions_from_the_learned_potential_A": [[7.84, 4.75, 7.29], [4.75, 5.14, 7.7], [6.84, 0.86, 7.59], [2.74, 1.31, 8.02], [6.52, 4.1, 8.41], [4.83, 0.47, 8.43], [3.0, 3.63, 8.49], [1.3, 0.18, 8.54], [5.1, 2.73, 8.41], [7.83, 3.15, 9.37], [6.47, 5.69, 9.46], [2.85, 5.72, 9.51], [1.21, 0.61, 10.51], [4.78, 0.8, 10.68], [3.31, 3.15, 10.71], [6.01, 3.63, 11.36], [9.76, 6.23, 11.41], [8.12, 2.7, 11.55], [6.3, 5.94, 11.69], [4.66, 2.43, 11.78], [8.4, 5.03, 11.85], [4.21, 5.48, 12.45], [6.34, 1.23, 12.52], [2.94, 1.34, 12.68], [4.54, 2.9, 13.7], [8.07, 3.02, 13.86], [6.59, 5.44, 13.93], [9.34, 5.88, 14.55], [2.84, 1.82, 14.59], [4.5, 4.99, 14.72], [6.3, 1.51, 14.82], [7.96, 4.67, 14.94], [1.47, 0.62, 14.99], [4.21, 1.06, 15.61], [2.74, 3.48, 15.67], [6.27, 3.6, 15.83], [7.86, 5.16, 16.86], [4.46, 5.27, 17.02], [6.59, 1.02, 17.08], [2.41, 1.46, 17.7], [6.16, 4.08, 17.75], [4.5, 0.57, 17.87], [2.7, 3.76, 17.97], [1.04, 0.25, 18.1], [4.79, 2.87, 18.14], [7.53, 3.31, 18.76], [6.06, 5.74, 18.83], [9.59, 5.85, 18.99], [0.94, 0.74, 20.01], [4.46, 0.86, 20.2], [2.99, 3.29, 20.26], [5.73, 3.72, 20.87], [9.49, 6.32, 20.9], [7.82, 2.83, 21.0], [6.02, 6.02, 21.12], [4.36, 2.52, 21.24], [8.12, 5.13, 21.3], [3.93, 5.57, 21.94], [6.08, 1.32, 21.98], [2.63, 1.42, 22.15], [4.26, 2.97, 23.17], [7.83, 3.14, 23.34], [6.33, 5.51, 23.42], [9.05, 5.93, 24.11], [2.51, 1.9, 24.04], [4.25, 5.06, 24.18], [5.96, 1.57, 24.22], [7.65, 4.73, 24.47], [1.12, 0.7, 24.5], [3.88, 1.07, 25.0], [2.56, 3.54, 25.2], [6.02, 3.64, 25.32], [3.55, 4.43, 37.51], [3.51, 6.1, 35.74], [3.55, 4.43, 33.97], [3.51, 6.1, 32.19], [3.55, 4.43, 30.42], [3.51, 6.1, 28.65], [3.55, 4.43, 26.88], [5.24, 6.1, 37.51], [1.88, 1.09, 35.74], [5.24, 6.1, 33.97], [1.88, 1.09, 32.19], [5.24, 6.1, 30.42], [1.88, 1.09, 28.65], [5.24, 6.1, 26.88], [3.62, 1.09, 37.51], [3.58, 2.76, 35.74], [3.62, 1.09, 33.97], [3.58, 2.76, 32.19], [3.62, 1.09, 30.42], [3.58, 2.76, 28.65], [3.62, 1.09, 26.88], [5.31, 2.76, 37.51], [5.28, 4.43, 35.74], [5.31, 2.76, 33.97], [5.28, 4.43, 32.19], [5.31, 2.76, 30.42], [5.28, 4.43, 28.65], [5.31, 2.76, 26.88], [7.01, 4.43, 37.51], [6.97, 6.1, 35.74], [7.01, 4.43, 33.97], [6.97, 6.1, 32.19], [7.01, 4.43, 30.42], [6.97, 6.1, 28.65], [7.01, 4.43, 26.88], [8.71, 6.1, 37.51], [5.35, 1.09, 35.74], [8.71, 6.1, 33.97], [5.35, 1.09, 32.19], [8.71, 6.1, 30.42], [5.35, 1.09, 28.65], [8.71, 6.1, 26.88], [7.08, 1.09, 37.51], [7.04, 2.76, 35.74], [7.08, 1.09, 33.97], [7.04, 2.76, 32.19], [7.08, 1.09, 30.42], [7.04, 2.76, 28.65], [7.08, 1.09, 26.88], [1.85, 2.76, 37.51], [8.74, 4.43, 35.74], [1.85, 2.76, 33.97], [8.74, 4.43, 32.19], [1.85, 2.76, 30.42], [8.74, 4.43, 28.65], [1.85, 2.76, 26.88]], "relaxed_positions_A": [[7.84, 4.75, 7.29], [4.75, 5.14, 7.7], [6.84, 0.86, 7.59], [2.74, 1.31, 8.02], [6.52, 4.1, 8.41], [4.83, 0.47, 8.43], [3.0, 3.63, 8.49], [1.3, 0.18, 8.54], [5.1, 2.73, 8.41], [7.83, 3.15, 9.37], [6.47, 5.69, 9.46], [2.85, 5.72, 9.51], [1.21, 0.61, 10.51], [4.78, 0.8, 10.68], [3.31, 3.15, 10.71], [6.01, 3.63, 11.36], [9.76, 6.23, 11.41], [8.12, 2.7, 11.55], [6.3, 5.94, 11.69], [4.66, 2.43, 11.78], [8.4, 5.03, 11.85], [4.21, 5.48, 12.45], [6.34, 1.23, 12.52], [2.94, 1.34, 12.68], [4.54, 2.9, 13.7], [8.07, 3.02, 13.86], [6.59, 5.44, 13.93], [9.34, 5.88, 14.55], [2.84, 1.82, 14.59], [4.5, 4.99, 14.72], [6.3, 1.51, 14.82], [7.96, 4.67, 14.94], [1.47, 0.62, 14.99], [4.21, 1.06, 15.61], [2.74, 3.48, 15.67], [6.27, 3.6, 15.83], [7.86, 5.16, 16.86], [4.46, 5.27, 17.02], [6.59, 1.02, 17.08], [2.41, 1.46, 17.7], [6.16, 4.08, 17.75], [4.5, 0.57, 17.87], [2.7, 3.76, 17.97], [1.04, 0.25, 18.1], [4.79, 2.87, 18.14], [7.53, 3.31, 18.76], [6.06, 5.74, 18.83], [9.59, 5.85, 18.99], [0.94, 0.74, 20.01], [4.47, 0.85, 20.17], [3.0, 3.28, 20.23], [5.74, 3.71, 20.85], [9.5, 6.32, 20.9], [7.83, 2.82, 21.02], [6.04, 6.01, 21.13], [4.37, 2.51, 21.23], [8.13, 5.12, 21.29], [3.94, 5.56, 21.92], [6.07, 1.31, 21.98], [2.66, 1.43, 22.11], [4.26, 2.98, 23.14], [7.84, 3.11, 23.34], [6.35, 5.51, 23.39], [9.07, 5.94, 24.08], [2.55, 1.91, 24.02], [4.29, 5.06, 24.19], [6.02, 1.58, 24.24], [7.69, 4.73, 24.44], [1.17, 0.68, 24.38], [3.92, 1.09, 24.97], [2.56, 3.55, 25.18], [6.0, 3.66, 25.28], [3.53, 4.43, 37.55], [3.49, 6.1, 35.77], [3.53, 4.43, 34.0], [3.49, 6.1, 32.23], [3.52, 4.43, 30.46], [3.48, 6.08, 28.71], [3.51, 4.44, 26.94], [5.22, 6.1, 37.55], [1.87, 1.09, 35.77], [5.22, 6.1, 34.0], [1.87, 1.09, 32.23], [5.23, 6.1, 30.46], [1.89, 1.13, 28.69], [5.17, 6.12, 27.03], [3.6, 1.09, 37.55], [3.56, 2.76, 35.77], [3.6, 1.09, 34.0], [3.56, 2.76, 32.23], [3.6, 1.1, 30.46], [3.57, 2.75, 28.67], [3.61, 1.04, 26.87], [5.29, 2.76, 37.55], [5.26, 4.43, 35.77], [5.29, 2.76, 34.0], [5.26, 4.43, 32.23], [5.3, 2.77, 30.46], [5.24, 4.43, 28.69], [5.31, 2.75, 26.93], [6.99, 4.43, 37.55], [6.96, 6.1, 35.77], [6.99, 4.43, 34.0], [6.96, 6.1, 32.23], [6.99, 4.43, 30.46], [6.95, 6.1, 28.67], [6.95, 4.53, 26.82], [8.69, 6.1, 37.55], [5.33, 1.09, 35.77], [8.69, 6.1, 34.0], [5.33, 1.09, 32.23], [8.68, 6.1, 30.46], [5.32, 1.11, 28.69], [8.71, 6.1, 26.98], [7.06, 1.09, 37.55], [7.02, 2.76, 35.77], [7.06, 1.09, 34.0], [7.02, 2.76, 32.23], [7.06, 1.09, 30.46], [7.04, 2.78, 28.67], [7.06, 1.07, 27.04], [1.83, 2.76, 37.55], [8.72, 4.43, 35.77], [1.83, 2.76, 34.0], [8.72, 4.43, 32.23], [1.83, 2.77, 30.46], [8.69, 4.43, 28.67], [1.79, 2.74, 26.87]], "largest_force_eV_per_A": 0.053}, "run_times": ["structure search with the learned potential PET-MAD and D3 (128 atoms): 326 s on 16 vCPUs (AMD EPYC).", "r²SCAN+rVV10 potentials and edges of a bulk crystal in our DFT code (12 atoms): 4 s on 16 vCPUs (AMD EPYC).", "HSE06 band edges of a bulk crystal in our DFT code (12 atoms): 12 s on 16 vCPUs (AMD EPYC).", "r²SCAN+rVV10 relaxation of a slab in our DFT code, 3 runs (56 to 128 atoms): 93 to 2,940 s each on 16 vCPUs (Intel Xeon).", "r²SCAN+rVV10 single point of a slab in our DFT code (128 atoms): 870 s on 60 vCPUs (Intel Xeon).", "r²SCAN+rVV10 single point of a slab in our DFT code, 2 runs (56 to 72 atoms): 155 to 352 s each on 16 vCPUs (Intel Xeon)."]}